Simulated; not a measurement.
{"formula": "PtAuF6", "space_group": "P-1", "property": "magnetic ground state among collinear orders", "method": {"name": "r²SCAN", "program": "dft", "known_error": "On insulators without a U in our tests, it told rightly whether a magnet has a net moment or is an antiferromagnet in 124 of 135, missed measured ordered moments by 0.4 μB on average, and gave an order to 9 of 22 that really have none. Its competing phases and elements may have used one too. Put on one zero, their energies agreed within 0.13 meV per atom in nine of ten, but about one magnetic run in fifty ended in another state."}, "notes": ["The moments are spins alone, and a site's is that within a sphere whose radius is about 0.4 of its atom's shortest bond.", "A label such as Au1 counts that element's sites, in the structure's order.", "The values with spin–orbit coupling rest on a further run, with no atom moved and the spins started along c. All the others leave it out."], "caution": "Some of these results are doubtful; see the notes after them.", "values": {"magnetic_order": "ferromagnetic", "kind_of_order_is_decided_in_this_method": false, "net_moment_μB_per_formula_unit": 1.0, "magnetisation_T": 0.1, "site_moments_μB": {"Pt": 0.05, "Au1": 0.55, "Au2": 0.56, "F1": 0.08, "F3": 0.08, "F4": 0.07, "F5": 0.07}, "with_spin_orbit": {"sizes_of_spin_moments_μB": {"Au": 0.53}, "net_spin_moment_μB_per_formula_unit": 0.94}, "without_it_on_the_same_k_points": {"sizes_of_spin_moments_μB": {"Au": 0.55}, "net_spin_moment_μB_per_formula_unit": 1.0}, "list_of_orders": [{"order": "parallel spins", "energy_meV_per_magnetic_atom": 0}, {"order": "spins opposed in all of the Au1–Au1 pairs at 5.01 Å, none at 5.07 Å and none of the Au1–Au2 pairs at 5.72 Å", "energy_meV_per_magnetic_atom": 0.9}, {"order": "spins opposed in none of the Au1–Au1 pairs at 5.01 Å, all at 5.07 Å and all of the Au1–Au2 pairs at 5.72 Å", "energy_meV_per_magnetic_atom": 1.4}]}, "structure": {"cell": {"a": 5.011, "b": 5.07, "c": 10.28, "alpha": 79.25, "beta": 79.75, "gamma": 61.1}, "sites": [["Pt", "2i", 0.163, 0.3064, 0.2494], ["Au", "1a", 0, 0, 0], ["Au", "1h", 0.5, 0.5, 0.5], ["F", "2i", 0.1183, 0.6509, 0.8711], ["F", "2i", 0.105, 0.9856, 0.358], ["F", "2i", 0.1724, 0.4081, 0.6345], ["F", "2i", 0.2374, 0.6353, 0.1404], ["F", "2i", 0.4581, 0.2441, 0.3679], ["F", "2i", 0.5139, 0.9655, 0.8637]], "relaxed_in": "r²SCAN", "starting_structure": "a guess, made by putting other elements into another crystal's structure, and relaxing or resizing it with learned potentials"}, "ground_state": {"method": "r²SCAN", "program": "dft", "energy_above_hull_meV_per_atom": 0}, "notes_on_the_results": {"notes": ["By their coarse meshes of k-points, the list's energies can be several meV off.", "The magnetic order is undecided, since the lowest states are too close to rank with confidence. One of them has opposed spins and no net moment, and the values are for another.", "This is the lowest state found from 14 collinear starts. The list's distances and energies, per Au, are from rougher runs with fewer k-points, on the structure relaxed from parallel spins. With the full k-points, and relaxed only where that promised a gain, the best other state lies 0.9 meV per Au higher. The gap depends on the order: in r²SCAN and on the same k-points, another state, with opposed spins and no net moment, has a gap that is 0.06 eV wider. In the rougher runs, an opposed order at +2.8 meV per Au has a gap in r²SCAN that is 0.11 eV wider than parallel spins'. The list leaves out further states, from +2.1 up.", "Without a U, the gap in r²SCAN of a compound with moments on an open d shell can be several times too narrow."]}}